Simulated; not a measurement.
{"series": "Pairs of Sc on a site of Mg with a defect on a site of O in rock-salt MgO, at the charge 0", "what_changes": "the partner", "about": "These values are gathered from the members' own records, and the series may have further members that aren't given here. A pair of members is compared in the methods that have both. The methods disagree on it if two put it in opposite orders, each by more than any stated margin, and it's otherwise too close to tell if one is within that margin. Signs are counted likewise. A percentage is null where the mean size is within the margin. Agreement between methods doesn't show that they're right.", "quantities": [{"quantity": "the relaxation volume, in Å³", "methods_and_checks": ["Plane-wave PAW DFT, from supercells' stresses, with each method on its own lattice. Against measurements, and as a share of their mean size, HSE06 missed the volumes of 12 dopants in Si, Ge, GaAs and diamond by 20% on average, the pressure shifts of 16 levels in Si, Ge, GaAs and InP by 19%, and the traceless dipoles of 6 defects in Si and diamond by 26%, with every clear sign right. Most of those levels' shifts are largely the band's own. No other host was checked, and so no oxide or nitride."], "members": [{"member": "F on a site of O", "HSE06": 13.3, "DD-r²SCAN": 12.9, "r²SCAN": 13.0}, {"member": "N on a site of O", "HSE06": 6.8, "DD-r²SCAN": 7.1, "r²SCAN": 6.9}, {"member": "a vacancy of O", "HSE06": 7.7, "DD-r²SCAN": 7.7, "r²SCAN": 7.7}], "agreement": {"margin": 0.7, "all methods": {"on_each_member's_sign": {"agree": 3, "disagree": 0}, "on_each_pair's_order": {"agree": 2, "disagree": 0, "too_close_to_tell": 1}}, "DD-r²SCAN against HSE06": {"on_each_member's_sign": {"agree": 3, "disagree": 0}, "on_each_pair's_order": {"agree": 2, "disagree": 0, "too_close_to_tell": 1}, "mean_difference": -0.0333, "mean_absolute_difference_as_percent_of_the_mean_size": 2.5, "mean_absolute_difference_in_changes_between_members_as_percent_of_their_mean_size": 10.8}, "r²SCAN against HSE06": {"on_each_member's_sign": {"agree": 3, "disagree": 0}, "on_each_pair's_order": {"agree": 3, "disagree": 0}, "mean_difference": -0.0667, "mean_absolute_difference_as_percent_of_the_mean_size": 1.4, "mean_absolute_difference_in_changes_between_members_as_percent_of_their_mean_size": 6.2}}}]}